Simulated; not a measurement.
{"formula": "SrThV2O8", "space_group": "I-4m2", "property": "band gap", "method": {"name": "HSE06, without phonons or spin–orbit coupling, but for the values that name the coupling", "program": "dft"}, "notes": ["The change that spin–orbit coupling makes to the gap is from HSE06 made self-consistent with it."], "values": {"band_gap_eV": 4.58, "gap_type": "direct", "valence_top_at": "Γ", "conduction_bottom_at": "Γ", "least_direct_gap_eV": 4.58, "band_gap_with_spin_orbit_eV": 4.58, "least_direct_gap_with_spin_orbit_eV": 4.58}, "structure": {"cell": {"a": 7.413, "c": 6.484}, "sites": [["Sr", "2a", 0, 0, 0], ["Th", "2c", 0, 0.5, 0.25], ["V", "2b", 0, 0, 0.5], ["V", "2d", 0, 0.5, 0.75], ["O", "8i", 0.1845, 0, 0.6593], ["O", "8i", 0.3277, 0, 0.0749]], "relaxed_in": "r²SCAN", "starting_structure": "a guess, made by putting other elements into another crystal's structure, and relaxing or resizing it with learned potentials"}, "ground_state": {"method": "r²SCAN", "program": "dft", "energy_above_hull_meV_per_atom": 0, "band_gap_eV": 3.45, "band_gap_with_spin_orbit_eV": 3.46, "magnetic_order": "none"}, "notes_on_the_results": {"on_the_method": {"known_error": "In our tests on 35 oxides of early transition metals to which it gave over 4 eV, HSE06's gap was always wider than the measured one, mostly an edge of absorption, by 1.0 eV on average."}}, "run_times": {"this_property": ["HSE06 single point with band energies (12 atoms, 3×3×3 k-mesh, bands at 6 k-points): 12 s on 16 vCPUs (AMD EPYC).", "HSE06 single point (12 atoms, 3×3×3 k-mesh): 7 s on 16 vCPUs (AMD EPYC).", "HSE06+SOC single point (12 atoms, 3×3×3 k-mesh): 32 s on 16 vCPUs (AMD EPYC).", "Together these used 14 vCPU-minutes."]}}